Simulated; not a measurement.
{"material": "P4₂/mnm RuO₂(100) on Pnma YF₃(010)", "family": "metals on semiconductors and insulators", "design": {"substrate": "YF3", "film": "RuO2", "fit": 1}, "method": "One abrupt interface between two stoichiometric slabs in vacuum, at 0 K, with the film strained to the substrate. Indices are on the axes of each space group's standard setting. Each crystal was relaxed beforehand in r²SCAN+rVV10 in VASP. The learned potential PET-MAD ranked its faces and endings, and with D3 chose the arrangement, and but for magnetic metals and some other magnets set the film's thinning and inner displacements and each slab's far face, which DFT holds as they are. r²SCAN+rVV10 in our DFT code (PAW, 480 eV, dipole correction) relaxed up to 6 Å on each side of the interface, and the same atoms of each slab alone, for up to three pairs of endings. The values are those of the pair with the highest work of separation less the cost of its two cuts, which is the potential's less what the bare slabs gain in DFT. Band edges are those of the unstrained bulk crystals in HSE06, plus any spin–orbit shift from r²SCAN in VASP, lined up by the atoms' potentials in each slab's middle, and followed to the interface along any field there.", "check_against_measurements": {"summary": "The barriers were compared with published measurements on 249 pairs, whatever face was measured and with a pair's two barriers related by its measured gap, and were 0.45 eV off for electrons and 0.53 for holes (root mean square), with the largest misses on wide gaps. Their differences between two substrates under one metal beat predicting none, though for electrons only narrowly without the gaps of over 5 eV, but those between two metals on one substrate didn't: they were 0.44 eV off against 0.38, though 70% of those measured at 0.2 eV or more had the right sign. The works were compared with those of 62 pairs, mostly from liquid drops on ceramics or glass and then raised by 28% (the median by which the solid metals' calculated surface energies exceed their liquids' measured surface tensions), and were 0.76 J/m² too high on average, most of all on nitrides, SiC and diamond, and their differences were worse than predicting none (1.04 against 0.54 J/m²). The dipole is unchecked. Where two metals' barriers were calculated to differ by 0.65 eV or more, the measured difference was typically a third of that, so a ranking of metals is the calculation's, and may not hold in real contacts. The 25 electron barriers that were calculated at 0.6 eV or less, with 1.5 eV or more for holes, were 0.5 eV too low on average. About a fifth of the library was added after this comparison: most of its magnets, ordered alloys and semimetals, every crystal of over 24 atoms, and those with Pr, Nd or a noble gas. Eleven electron barriers with those metals, seven of them Cr's, were then 0.77 eV off, or 0.43 without Cr on BN, which was 2.2 eV too low. Three more were stopped unfinished.", "properties": {"electron barrier": {"bar": "missed, with an error in a change of substrate of 0.63 eV, against a bar of 0.40 and 1.31 for predicting no change", "least_change_taken_as_resolved": "0.65 eV"}, "hole barrier": {"bar": "missed, with an error in a change of substrate of 0.80 eV, against a bar of 0.40 and 1.71 for predicting no change", "least_change_taken_as_resolved": "0.8 eV"}}, "failed": {"a barrier's change between two metals on one substrate": "an error of 0.44 eV, against a bar of 0.40 and 0.38 for predicting no change", "work of separation": "an error in a change of 1.04 J/m², against a bar of 0.45 and 0.54 for predicting no change"}}, "known_limit": "Against measurements of liquid metals on crystals with a gap, this method's works of separation did worse than predicting no change. They are those of ideal, clean faces, and can be many times the measured ones, above all on diamond, SiC and nitrides.", "warnings": ["Nothing tests how far the two crystals would react in time, or whether this interface could be grown. Other faces, endings or oxygen contents can give very different values."], "substrate": {"formula": "YF3", "space_group": "Pnma", "lattice_lengths_A": [6.37, 6.835, 4.34], "face": "(010)", "cells_in_the_ending": 1, "outer_planes_before_relaxing": "F₂, Y₂F₂ at 1.3 Å, F₂ at 2.6 Å", "on_the_relaxed_bare_face": "each element's outermost atom lies at a depth of 0.0 Å for F and 1.3 Å for Y", "hse06_gap_eV": 10.31, "r2scan_rvv10_gap_without_spin_orbit_coupling_eV": 8.72, "spin_orbit_coupling_included": true, "bare_ionisation_energy_eV": 10.79, "bare_electron_affinity_eV": 0.48}, "film": {"formula": "RuO2", "space_group": "P4_2/mnm", "lattice_lengths_A": [4.469, 4.469, 3.11], "face": "(100)", "cells_in_the_ending": 1, "outer_planes_before_relaxing": "O, Ru at 0.9 Å, O at 1.7 Å, O at 2.2 Å", "on_the_relaxed_bare_face": "each element's outermost atom lies at a depth of 0.0 Å for O and 0.9 Å for Ru", "note": "The lattice lengths are the unstrained crystal's, and the bare levels the strained film's.", "bare_work_function_eV": 5.79}, "fit": "2 cells of RuO₂(100) on 1 of YF₃(010), with [010] along [001], in 27.6 Å² and 84 atoms; the film is strained by +2.4% and −2.9% in the plane and +0.7% along its normal", "values": {"electron_barrier_eV": 5.63, "hole_barrier_eV": 4.68, "work_of_separation_J_per_m2": 1.65, "shortest_distance_across_A": 2.07, "interface_dipole_eV": -0.32}, "standard_errors": {}, "definitions": {"electron_barrier_eV": "The substrate's conduction edge less the Fermi level.", "hole_barrier_eV": "The Fermi level less the substrate's valence edge.", "work_of_separation_J_per_m2": "The energy to part the interface into two relaxed slabs, with the film still strained.", "shortest_distance_across_A": "The shortest distance between an atom of the substrate and one of the film.", "interface_dipole_eV": "How far joining raises the film's levels against the substrate's, from where a common vacuum level puts them."}, "search": ["the learned potential PET-MAD, with D3's dispersion, relaxed 32 placings, and has a work of separation of 1.44 J/m² for this one", "YF₃ ends, before relaxing and in one cell of its face, in F₂, Y₂F₂ at 1.3 Å, F₂ at 2.6 Å", "RuO₂ ends, before relaxing and in one cell of its face, in O, Ru at 0.9 Å, O at 1.7 Å, O at 2.2 Å"], "other_endings": [], "bonding": "shortest distance across 2.07 Å (Ru–F, the film's atom first); contacts within 1.17 times their covalent radii and 0.7 Å of both atoms' shortest: Ru–F 7.2 per nm² at 2.07–2.14 Å, O–Y 7.2 per nm² at 2.37–2.39 Å", "structure": {"cell_A": [[4.34, 0.0, 0.0], [0.0, 6.37, 0.0], [0.0, 0.0, 48.0]], "symbols": "F F Y Y F F F F F F Y Y F F F F F F Y Y F F F F F F Y Y F F F F F F Y Y F F F F F F Y Y F F F F O Ru O O Ru O O Ru O O Ru O O Ru O O Ru O O Ru O O Ru O O Ru O O Ru O O Ru O O Ru O", "substrate_atoms": 48, "positions_from_the_learned_potential_A": [[2.77, 4.19, 7.23], [3.74, 1.01, 7.23], [4.0, 5.56, 8.5], [2.51, 2.38, 8.5], [0.45, 3.32, 8.45], [1.73, 0.13, 8.45], [3.79, 1.05, 9.81], [2.72, 4.24, 9.81], [0.52, 5.33, 10.65], [1.65, 2.14, 10.65], [0.27, 0.84, 11.94], [1.89, 4.02, 11.94], [3.97, 3.05, 11.95], [2.54, 6.23, 11.95], [1.66, 2.13, 13.23], [0.51, 5.31, 13.23], [2.68, 4.24, 14.09], [3.83, 1.06, 14.09], [4.07, 5.54, 15.37], [2.44, 2.35, 15.37], [0.37, 3.32, 15.37], [1.8, 0.13, 15.37], [3.83, 1.06, 16.65], [2.68, 4.24, 16.65], [0.51, 5.31, 17.51], [1.66, 2.13, 17.51], [0.27, 0.83, 18.79], [1.9, 4.02, 18.79], [3.97, 3.05, 18.79], [2.54, 6.24, 18.79], [1.66, 2.13, 20.06], [0.51, 5.31, 20.06], [2.68, 4.24, 20.93], [3.83, 1.06, 20.93], [4.08, 5.53, 22.22], [2.43, 2.35, 22.22], [0.37, 3.32, 22.22], [1.81, 0.14, 22.23], [3.88, 1.08, 23.45], [2.64, 4.25, 23.46], [0.5, 5.32, 24.41], [1.71, 2.13, 24.45], [0.22, 0.89, 25.6], [1.96, 4.06, 25.67], [3.92, 3.07, 25.44], [2.61, 6.21, 25.46], [1.17, 2.42, 27.12], [0.87, 5.58, 27.02], [1.17, 5.73, 40.77], [1.75, 0.95, 39.88], [2.71, 5.74, 39.04], [0.52, 0.96, 38.47], [4.01, 5.74, 37.62], [3.16, 0.96, 36.76], [0.99, 5.74, 36.22], [1.83, 0.96, 35.36], [2.65, 5.75, 34.48], [0.48, 0.96, 33.99], [3.99, 5.74, 33.11], [3.16, 0.97, 32.26], [0.99, 5.74, 31.72], [1.82, 0.97, 30.86], [2.66, 5.75, 30.01], [0.49, 0.95, 29.48], [3.92, 5.71, 28.63], [3.38, 0.97, 27.65], [1.17, 2.55, 40.77], [1.75, 4.14, 39.88], [2.71, 2.55, 39.04], [0.52, 4.14, 38.47], [4.01, 2.55, 37.62], [3.16, 4.14, 36.76], [0.99, 2.55, 36.22], [1.83, 4.14, 35.36], [2.65, 2.56, 34.48], [0.48, 4.15, 33.99], [3.99, 2.56, 33.11], [3.16, 4.15, 32.25], [0.99, 2.56, 31.72], [1.83, 4.15, 30.86], [2.66, 2.55, 29.98], [0.48, 4.14, 29.47], [3.97, 2.55, 28.62], [3.15, 4.14, 27.75]], "relaxed_positions_A": [[2.77, 4.19, 7.23], [3.74, 1.01, 7.23], [4.0, 5.56, 8.5], [2.51, 2.38, 8.5], [0.45, 3.32, 8.45], [1.73, 0.13, 8.45], [3.79, 1.05, 9.81], [2.72, 4.24, 9.81], [0.52, 5.33, 10.65], [1.65, 2.14, 10.65], [0.27, 0.84, 11.94], [1.89, 4.02, 11.94], [3.97, 3.05, 11.95], [2.54, 6.23, 11.95], [1.66, 2.13, 13.23], [0.51, 5.31, 13.23], [2.68, 4.24, 14.09], [3.83, 1.06, 14.09], [4.07, 5.54, 15.37], [2.44, 2.35, 15.37], [0.37, 3.32, 15.37], [1.8, 0.13, 15.37], [3.83, 1.06, 16.65], [2.68, 4.24, 16.65], [0.51, 5.31, 17.51], [1.66, 2.13, 17.51], [0.27, 0.83, 18.79], [1.9, 4.02, 18.79], [3.97, 3.05, 18.79], [2.54, 6.24, 18.79], [1.66, 2.13, 20.06], [0.51, 5.31, 20.06], [2.68, 4.24, 20.93], [3.83, 1.06, 20.93], [4.07, 5.53, 22.21], [2.44, 2.36, 22.21], [0.37, 3.32, 22.22], [1.81, 0.15, 22.23], [3.88, 1.08, 23.43], [2.64, 4.26, 23.45], [0.49, 5.32, 24.4], [1.72, 2.14, 24.44], [0.24, 0.89, 25.58], [1.96, 4.06, 25.66], [3.92, 3.06, 25.42], [2.61, 6.22, 25.44], [1.17, 2.43, 27.12], [0.89, 5.6, 27.02], [1.18, 5.73, 40.75], [1.76, 0.95, 39.86], [2.71, 5.73, 39.01], [0.52, 0.96, 38.44], [4.01, 5.73, 37.6], [3.16, 0.96, 36.73], [0.99, 5.73, 36.19], [1.83, 0.95, 35.34], [2.65, 5.74, 34.46], [0.48, 0.96, 33.96], [3.99, 5.74, 33.09], [3.15, 0.96, 32.23], [0.98, 5.74, 31.7], [1.83, 0.96, 30.83], [2.66, 5.74, 29.99], [0.5, 0.94, 29.44], [3.92, 5.71, 28.62], [3.37, 0.97, 27.64], [1.18, 2.54, 40.75], [1.76, 4.14, 39.86], [2.71, 2.55, 39.01], [0.52, 4.14, 38.44], [4.01, 2.55, 37.6], [3.16, 4.14, 36.73], [0.99, 2.55, 36.19], [1.83, 4.14, 35.34], [2.65, 2.56, 34.46], [0.48, 4.15, 33.96], [3.99, 2.55, 33.09], [3.15, 4.14, 32.23], [0.98, 2.55, 31.69], [1.83, 4.15, 30.83], [2.67, 2.55, 29.96], [0.49, 4.14, 29.45], [3.97, 2.55, 28.61], [3.16, 4.14, 27.71]], "largest_force_eV_per_A": 0.028}, "run_times": ["structure search with the learned potential PET-MAD and D3 (84 atoms): 152 s on 16 vCPUs (AMD EPYC).", "r²SCAN+rVV10 potentials and edges of a bulk crystal in our DFT code (16 atoms): 5 s on 16 vCPUs (AMD EPYC).", "HSE06 band edges of a bulk crystal in our DFT code (16 atoms): 9 s on 16 vCPUs (Intel Xeon).", "r²SCAN+rVV10 relaxation of a slab in our DFT code, 3 runs (36 to 84 atoms): 66 to 207 s each on 16 vCPUs (Intel Xeon).", "r²SCAN+rVV10 single point of a slab in our DFT code, 3 runs (36 to 84 atoms): 70 to 335 s each on 16 vCPUs (Intel Xeon)."]}